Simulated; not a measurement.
{"title": "Ordered monolayers of R–PO(OH)₂ (R = phenyl) on bare Cu(100)", "method": "Plane-wave PAW DFT in VASP 6.6.1, at 0 K with no vibrations. rev-vdW-DF2 relaxed the structures, and r²SCAN+rVV10, optB88-vdW and BEEF-vdW are single points on those. The three vdW-DFs use VASP's recommended PAW datasets at 500 eV, and r²SCAN+rVV10 harder ones at 600 eV. The single points have real-space projectors, a dipole correction and on a metal a finer mesh of k-points than the relaxations. Smearing is Gaussian, of 0.15 eV on a metal and otherwise 0.03, and energies are extrapolated to none. At each density, rigid molecules with extended chains were packed from random starts, the learned potential PET-MAD-S with D3 relaxed and varied the best of those, and DFT relaxed the lowest few. The free molecule is the lowest of up to four conformers, with its chain extended.", "known_errors": "This kind of calculation missed our marks against measured monolayers, each of which was compared at its measured density, or else at the one with the lowest energy per molecule. For 33 layers the change of work function was off by 0.5 to 0.6 eV (69 to 87%, by the functional), mostly too negative, which is about as poor as guessing one value. Only 8 of those were measured from a clean face, and there rev-vdW-DF2 was off by 0.4 eV (56%). The tilts of 22 were off by 23° (109%), mostly too large. The thicknesses of 13 were off by 18%, and the densities of 18 by 19%, both mostly too small. The energies are unchecked. A second, harder search of 55 random layers found a packing over 0.1 eV lower for 3 of them, by up to 0.3 eV (16%). It moved their changes of work function, which depend strongly on the packing, by about 0.14 eV (12%) on average, and by up to 1.6 eV. Finer k-points moved 16 layers' energies by at most 0.02 eV (0.3% on average). The layer is a perfect crystal with at most three molecules in its cell, on a flat face. So small a cell can space the heads unevenly, which overstates a layer's crowding. A real layer has disordered chains, domains and pinholes, and may rebuild the face, as thiolates do on Cu, Ag and Au by binding adatoms. The search started from the stated form of the head, with acidic protons free to move, so another form may be lower. No barrier to forming the layer, or to its falling apart, was calculated. The energies leave out the entropy that a gas loses on binding, and any solvent, so they don't by themselves say which density forms. ", "face": {"name": "bare Cu(100)", "made": "The slab was cut from the bulk crystal, with 4 atomic layers. The lowest 2 are held at the bulk's places. It keeps the lattice constants of r²SCAN+rVV10, and was relaxed again in each layer's own cell."}, "molecule": {"formula": "C₆H₇O₃P", "smiles": "OP(=O)(O)c1ccccc1", "R": "phenyl"}, "equation": "R–PO(OH)₂ → RPO₃* + H₂", "notation": "* marks what is on the face, and a negative energy is downhill from the clean face and the gas. A tilt is from the face's normal, and the thickness runs from the clean face's highest atom to each molecule's highest, both other than H, and is averaged over the cell's molecules. The change of work function is that of the vacuum level over the face, against that under the slab.", "layers": [{"molecules_per_nm²": 5.26, "area_per_molecule_Å²": 19.0, "molecules_in_the_cell": 2, "k_points": "8×6", "energy_of_the_equation_per_molecule_eV": {"rev-vdW-DF2": -0.61, "r²SCAN+rVV10": -1.07, "optB88-vdW": -0.9, "BEEF-vdW": 0.18}, "energy_per_area_in_rev-vdW-DF2_eV_per_nm²": -3.2, "change_of_work_function_eV": {"rev-vdW-DF2": -0.11, "r²SCAN+rVV10": 0.02, "optB88-vdW": -0.04, "BEEF-vdW": 0.13}, "work_function_of_the_clean_slab_eV": {"rev-vdW-DF2": 4.81, "r²SCAN+rVV10": 4.66, "optB88-vdW": 4.83, "BEEF-vdW": 4.74}, "tilt_of_each_tail_degrees": [9, 8], "thickness_Å": 6.9, "each_molecule's_bonds_to_the_face_Å": ["O–Cu 1.87, O–Cu 1.93, O–Cu 2.00, O–Cu 2.06", "O–Cu 1.88, O–Cu 1.97, O–Cu 1.98, O–Cu 2.02"], "packings_relaxed_with_the_potential": 78, "DFT's_other_packings_above_it_eV_per_molecule": [0.05, 0.06]}, {"molecules_per_nm²": 4.51, "area_per_molecule_Å²": 22.2, "molecules_in_the_cell": 2, "k_points": "5×7", "energy_of_the_equation_per_molecule_eV": {"rev-vdW-DF2": -1.33, "r²SCAN+rVV10": -1.79, "optB88-vdW": -1.62, "BEEF-vdW": -0.76}, "energy_per_area_in_rev-vdW-DF2_eV_per_nm²": -6.0, "change_of_work_function_eV": {"rev-vdW-DF2": -0.14, "r²SCAN+rVV10": -0.05, "optB88-vdW": -0.08, "BEEF-vdW": 0.1}, "work_function_of_the_clean_slab_eV": {"rev-vdW-DF2": 4.81, "r²SCAN+rVV10": 4.65, "optB88-vdW": 4.83, "BEEF-vdW": 4.73}, "tilt_of_each_tail_degrees": [12, 12], "thickness_Å": 6.8, "each_molecule's_bonds_to_the_face_Å": ["O–Cu 1.92, O–Cu 1.93, O–Cu 1.93, O–Cu 2.08", "O–Cu 1.92, O–Cu 1.93, O–Cu 1.93, O–Cu 2.08"], "packings_relaxed_with_the_potential": 80, "DFT's_other_packings_above_it_eV_per_molecule": [0.11, 0.19]}, {"molecules_per_nm²": 3.94, "area_per_molecule_Å²": 25.4, "molecules_in_the_cell": 2, "k_points": "5×7", "energy_of_the_equation_per_molecule_eV": {"rev-vdW-DF2": -1.59, "r²SCAN+rVV10": -2.03, "optB88-vdW": -1.86, "BEEF-vdW": -1.14}, "energy_per_area_in_rev-vdW-DF2_eV_per_nm²": -6.3, "change_of_work_function_eV": {"rev-vdW-DF2": -0.25, "r²SCAN+rVV10": -0.19, "optB88-vdW": -0.18, "BEEF-vdW": -0.01}, "work_function_of_the_clean_slab_eV": {"rev-vdW-DF2": 4.82, "r²SCAN+rVV10": 4.66, "optB88-vdW": 4.83, "BEEF-vdW": 4.74}, "tilt_of_each_tail_degrees": [11, 13], "thickness_Å": 6.8, "each_molecule's_bonds_to_the_face_Å": ["O–Cu 1.93, O–Cu 1.94, O–Cu 2.00, O–Cu 2.00", "O–Cu 1.93, O–Cu 1.95, O–Cu 1.99, O–Cu 1.99"], "packings_relaxed_with_the_potential": 78, "DFT's_other_packings_above_it_eV_per_molecule": [0.0, 0.1]}], "between_the_densities": {"molecules_per_nm²_with_the_lowest_energy_per_molecule": {"rev-vdW-DF2": 3.94, "r²SCAN+rVV10": 3.94, "optB88-vdW": 3.94, "BEEF-vdW": 3.94}, "one_density_is_within_0.05_eV_of_the_lowest_in_every_method": true, "energy_of_each_added_molecule_eV": {"from 3.94 to 4.51 per nm²": {"rev-vdW-DF2": 0.4, "r²SCAN+rVV10": -0.1, "optB88-vdW": 0.1, "BEEF-vdW": 1.9}, "from 4.51 to 5.26 per nm²": {"rev-vdW-DF2": 3.8, "r²SCAN+rVV10": 3.2, "optB88-vdW": 3.4, "BEEF-vdW": 5.8}}, "note": "An added molecule's energy is a small difference between two layers, which magnifies their errors several times."}, "structure_of_one_layer": {"molecules_per_nm²": 3.94, "cell_Å": [[-7.552, 5.035, 0.0], [-2.518, -5.035, 0.0], [0.0, 0.0, 30.0]], "atoms_Å": ["Cu -6.29 1.26 1.00 held", "Cu -5.04 2.52 2.78 held", "Cu -6.30 -1.26 4.61", "Cu -5.04 0.01 6.43", "Cu -6.29 3.78 1.00 held", "Cu -7.55 0.00 2.78 held", "Cu -6.30 1.27 4.62", "Cu -5.05 2.46 6.45", "Cu -3.78 -1.26 1.00 held", "Cu -2.52 0.00 2.78 held", "Cu -3.79 -3.77 4.63", "Cu -2.54 -2.57 6.42", "Cu -3.78 1.26 1.00 held", "Cu -5.04 -2.52 2.78 held", "Cu -3.76 -1.25 4.62", "Cu -2.55 0.07 6.47", "Cu -6.29 -1.26 1.00 held", "Cu -5.04 0.00 2.78 held", "Cu -3.78 1.25 4.63", "Cu -5.02 -2.52 6.44", "Cu -1.26 -1.26 1.00 held", "Cu 0.00 0.00 2.78 held", "Cu -8.82 1.25 4.62", "Cu -7.54 2.51 6.43", "Cu -3.78 -3.78 1.00 held", "Cu -2.52 -2.52 2.78 held", "Cu -1.26 -1.25 4.61", "Cu -0.00 0.01 6.43", "Cu -8.81 1.26 1.00 held", "Cu -7.55 2.52 2.78 held", "Cu -6.28 3.78 4.62", "Cu -7.59 0.06 6.43", "O -7.26 -2.54 8.36", "P -6.49 -1.25 8.72", "O -7.25 0.05 8.33", "O -5.09 -1.25 7.98", "C -6.14 -1.22 10.47", "C -7.04 -1.81 11.37", "C -6.77 -1.76 12.74", "C -5.61 -1.13 13.21", "C -4.72 -0.55 12.31", "C -4.98 -0.59 10.94", "H -7.94 -2.31 11.00", "H -7.47 -2.22 13.44", "H -5.40 -1.11 14.28", "H -3.80 -0.07 12.67", "H -4.28 -0.13 10.22", "O -9.76 2.45 8.32", "P -9.01 3.75 8.72", "O -9.77 5.05 8.38", "O -7.61 3.77 7.97", "C -8.65 3.68 10.47", "C -8.59 4.86 11.23", "C -8.28 4.78 12.59", "C -8.02 3.54 13.18", "C -8.07 2.37 12.41", "C -8.38 2.43 11.06", "H -8.80 5.82 10.76", "H -8.24 5.69 13.18", "H -7.78 3.48 14.24", "H -7.85 1.40 12.87", "H -8.41 1.53 10.45"]}, "run_times": ["rev-vdW-DF2 relaxation of a molecule in VASP, with the learned potential PET-MAD-S choosing the steps, 2 runs (17 atoms): 363 to 450 s each on 32 vCPUs (AMD EPYC, Intel Xeon).", "single points of a molecule in VASP, in rev-vdW-DF2, optB88-vdW, BEEF-vdW (17 atoms): 207 s on 32 vCPUs (Intel Xeon).", "single points of a molecule in VASP, in r²SCAN+rVV10 (17 atoms): 248 s on 32 vCPUs (AMD EPYC).", "rev-vdW-DF2 relaxation of a molecule in VASP, with the learned potential PET-MAD-S choosing the steps (2 atoms): 160 s on 8 vCPUs (AMD EPYC).", "single points of a molecule in VASP, in rev-vdW-DF2, optB88-vdW, BEEF-vdW (2 atoms): 206 s on 8 vCPUs (AMD EPYC).", "single points of a molecule in VASP, in r²SCAN+rVV10 (2 atoms): 183 s on 8 vCPUs (AMD EPYC).", "search over packings with the learned potential PET-MAD-S and D3, 3 runs (54 to 62 atoms): 280 to 330 s each on 32 vCPUs (AMD EPYC).", "rev-vdW-DF2 relaxation in VASP, with the learned potential PET-MAD-S choosing the steps, 9 runs (54 to 62 atoms): 876 to 2,592 s each on 32 vCPUs (AMD EPYC, Intel Xeon).", "rev-vdW-DF2 relaxation in VASP, with the learned potential PET-MAD-S choosing the steps, 8 runs (24 to 32 atoms): 783 to 1,148 s each on 16 vCPUs (AMD EPYC, Intel Xeon).", "single points in VASP, in rev-vdW-DF2, optB88-vdW, BEEF-vdW, 5 runs (54 to 62 atoms): 1,549 to 2,652 s each on 32 vCPUs (AMD EPYC).", "single points in VASP, in r²SCAN+rVV10, 6 runs (24 to 62 atoms): 797 to 2,246 s each on 32 vCPUs (AMD EPYC, Intel Xeon).", "single points in VASP, in rev-vdW-DF2, with spin, 3 runs (54 to 62 atoms): 476 to 1,021 s each on 32 vCPUs (AMD EPYC, Intel Xeon).", "single points in VASP, in rev-vdW-DF2, optB88-vdW, BEEF-vdW, 5 runs (24 to 32 atoms): 1,375 to 3,294 s each on 16 vCPUs (AMD EPYC)."]}